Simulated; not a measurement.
{"formula": "Cu2SnCl6", "space_group": "R3", "property": "effective masses", "method": {"name": "r²SCAN+rVV10 without spin–orbit coupling or phonons, as the bare bands' conductivity masses, averaged over each edge's carriers at 300 K", "program": "The DFT code and BoltzTraP2 26.3.1"}, "notes": ["A carrier's mass is the harmonic mean over directions.", "The distance to the next band is the least at one k-point, among the states within 0.1 eV of the edge.", "Spin–orbit coupling on its heavy atoms can change the masses markedly.", "Values are capped at 50 mₑ. A heavier mass is only rough, and the interpolation's noise can make it far too light.", "Coordinates of k are in the reciprocal axes of the conventional cell.", "The remaining notes are on the crystal's structure and ground state.", "r²SCAN+rVV10 puts Cu's and Ag's filled d levels too high, so such a compound's gap is typically 1 to 2 eV too narrow, and can close."], "caution": "Some of these results are doubtful; see the notes after them.", "values": {"electron_mass_mₑ": 0.57, "electron_masses_by_direction_mₑ": {"in the ab plane": 0.46, "along c": 1.1}, "electron_density_of_states_mass_mₑ": 0.57, "effective_density_of_conduction_states_at_300_K_per_cm3": 1.1e+19, "conduction_bottom_at": "Γ", "distance_to_the_next_conduction_band_eV": 2.9, "hole_mass_mₑ": 4.1, "hole_masses_by_direction_mₑ": {"in the ab plane": 2.8, "along c": "over 50"}, "hole_density_of_states_mass_mₑ": 8.5, "effective_density_of_valence_states_at_300_K_per_cm3": 6.2e+20, "valence_top_at": "near k = (0, 0, 0.63)", "distance_to_the_next_valence_band_eV": 0.0}, "structure": {"cell": {"a": 6.345, "c": 17.567}, "sites": [["Cu", "3a", 0, 0, 0], ["Cu", "3a", 0, 0, 0.1516], ["Sn", "3a", 0, 0, 0.4085], ["Cl", "9b", 0.0088, 0.6883, 0.3255], ["Cl", "9b", 0.0131, 0.3259, 0.4897]], "relaxed_in": "r²SCAN+rVV10", "starting_structure": "a guess, made by putting other elements into another crystal's structure, and relaxing or resizing it with learned potentials"}, "ground_state": {"method": "r²SCAN+rVV10", "program": "dft", "energy_above_hull_meV_per_atom": 0, "magnetic_order": "none"}, "notes_on_the_results": {"notes": ["The valence band comes within 0.02 eV of its top at Γ too.", "Holes, whose edge lies at a point near k = (0, 0, 0.63): 2.77 mₑ in the ab plane and 73 along c, with a harmonic mean of 4.07. Their band comes within 0.02 eV of that edge at Γ, where the gap counts as direct. Their density-of-states mass, with all bands and valleys, is 8.49 mₑ. At the edge's own wavevector, the next band lies 0.02 eV lower. Among the states within 0.1 eV of the edge, that vertical distance falls to zero.", "The gap of these bands, 1.00 eV, is well under HSE06's with spin–orbit coupling, 2.11, so their edges may be other states than the real ones, or have other shapes.", "The remaining notes are on the crystal's structure and ground state.", "Learned potentials relaxed some other structures of this formula and put them higher, and DFT didn't calculate them, so one may still be lower."], "on_the_method": {"known_error": "We have no test on bands as narrow as its holes', whose masses depend strongly on the functional, and whose real carriers often hop as small polarons."}}, "run_times": {"this_property": ["r²SCAN+rVV10 single point with band energies, 2 runs (9 atoms, 4×4×4 k-mesh): 9 s (bands at 1 k-point) and 18 s (bands at 56 k-points) on 4 vCPUs (Intel Xeon).", "r²SCAN+rVV10 single point with band energies, 4 runs (9 atoms, 4×4×4 k-mesh): from 11 s (bands at 136 k-points) to 25 s (bands at 320 k-points) on 16 vCPUs (Intel Xeon), summing to 63 s.", "BoltzTraP2, band interpolation and Boltzmann transport (9 atoms, 6 bands, 247 irreducible k-points): 7 s on 4 vCPUs (AMD EPYC).", "Together these used 19 vCPU-minutes."]}}